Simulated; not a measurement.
{"series": "Reactions of Pt(CH3)2(CO) in the gas: oxidative addition", "what_changes": "the other molecule", "about": "These values are gathered from the members' own records, and the series may have further members that aren't given here. A pair of members is compared in the methods that have both. The methods disagree on it if two put it in opposite orders, each by more than any stated margin, and it's otherwise too close to tell if one is within that margin. Signs are counted likewise. A percentage is null where the mean size is within the margin. Agreement between methods doesn't show that they're right.", "quantities": [{"quantity": "the reaction's enthalpy at 298 K, in kJ/mol", "methods_and_checks": ["Single points in def2-TZVPD in PySCF, on ωB97X-D3(BJ) structures (or in a few cases ωB97X-V's) that the learned potential OrbMol-v2 proposed, with harmonic thermal terms. Each is one reaction of free molecules in the gas, which was listed by rule, and the pair may react faster in another way. Against measurements on small molecules, ωB97M-V missed three of our five marks. Its reaction enthalpies are off by 7 kJ/mol on average (8%) in 27 cases with no transition metal, which passed, and by 20 (24%) in 14 with one, which missed. Its 16 rates of abstraction are off threefold on average, which passed. Its 12 other rates are off twentyfold, and their changes between like cases by 106%, which missed. The worst are its only two of transition metals: Ti(NMe2)4 with NH3 is ten million times too slow, for no known reason, and Fe(CO)4 with H2, which changes spin, 20,000 times too fast. Its 20 activation energies are off by 7 kJ/mol (42%), which missed. In that order CCSD(T), which lacks that Ti case, is off by 6%, 16%, elevenfold, eightfold and 21%. Four more cases have no calculated rate. Nearly all the rates are of silanes and germanes, and none is of Mo, W, Ru, Rh or Ir, nor of an exchange between centres, a silylation, an addition to an oxo or a transfer of O."], "members": [{"note": "Its own record has doubts.", "ωB97M-V": -77.7, "PW6B95-D3(BJ)": -71.7, "PBE0-D3(BJ)": -79.2, "r²SCAN-D4": -88.4}, {"note": "Its own record has doubts.", "ωB97M-V": 45.4, "PW6B95-D3(BJ)": 55.9, "PBE0-D3(BJ)": 49.7, "r²SCAN-D4": 29.4}, {"note": "Its own record has doubts.", "ωB97M-V": 122.7, "PW6B95-D3(BJ)": 137.2, "PBE0-D3(BJ)": 125.1, "r²SCAN-D4": 118.2}, {"note": "Its own record has doubts.", "ωB97M-V": -223.7, "PBE0-D3(BJ)": -216.9, "r²SCAN-D4": -231.3}, {"note": "Its own record has doubts.", "ωB97M-V": -75.1, "PW6B95-D3(BJ)": -66.3, "PBE0-D3(BJ)": -77.9, "r²SCAN-D4": -76.5}, {"note": "Its own record has doubts.", "ωB97M-V": 61.4, "PW6B95-D3(BJ)": 75.9, "PBE0-D3(BJ)": 62.4, "r²SCAN-D4": 58.8}, {"note": "Its own record has doubts.", "ωB97M-V": 46.7, "PW6B95-D3(BJ)": 58.8, "PBE0-D3(BJ)": 51.3, "r²SCAN-D4": 31.9}, {"note": "Its own record has doubts.", "ωB97M-V": -66.1, "PBE0-D3(BJ)": -64.7, "r²SCAN-D4": -71.4}, {"note": "Its own record has doubts.", "ωB97M-V": -45.5, "PW6B95-D3(BJ)": -34.5, "PBE0-D3(BJ)": -42.3, "r²SCAN-D4": -51.8}, {"note": "Its own record has doubts.", "ωB97M-V": -78.6, "PW6B95-D3(BJ)": -71.4, "PBE0-D3(BJ)": -80.9, "r²SCAN-D4": -84.7}, {"note": "Its own record has doubts.", "ωB97M-V": -48.3, "PW6B95-D3(BJ)": -44.5, "PBE0-D3(BJ)": -52.7, "r²SCAN-D4": -85.6}, {"note": "Its own record has doubts.", "ωB97M-V": 47.6, "PW6B95-D3(BJ)": 58.7, "PBE0-D3(BJ)": 46.7, "r²SCAN-D4": 31.9}, {"note": "Its own record has doubts.", "ωB97M-V": -116.1, "PW6B95-D3(BJ)": -104.0, "PBE0-D3(BJ)": -111.6, "r²SCAN-D4": -111.9}, {"note": "Its own record has doubts.", "ωB97M-V": -43.3, "PW6B95-D3(BJ)": -34.0, "PBE0-D3(BJ)": -41.1, "r²SCAN-D4": -41.3}, {"note": "Its own record has doubts.", "ωB97M-V": -90.1, "PW6B95-D3(BJ)": -80.3, "PBE0-D3(BJ)": -92.8, "r²SCAN-D4": -91.7}, {"note": "Its own record has doubts.", "ωB97M-V": -80.4, "PW6B95-D3(BJ)": -71.7, "PBE0-D3(BJ)": -84.5, "r²SCAN-D4": -83.4}]}, {"quantity": "the enthalpy of the fastest path's highest saddle over the free reactants at 298 K, in kJ/mol", "methods_and_checks": ["Single points in def2-TZVPD in PySCF, on ωB97X-D3(BJ) structures (or in a few cases ωB97X-V's) that the learned potential OrbMol-v2 proposed, with harmonic thermal terms. Each is one reaction of free molecules in the gas, which was listed by rule, and the pair may react faster in another way. Against measurements on small molecules, ωB97M-V missed three of our five marks. Its reaction enthalpies are off by 7 kJ/mol on average (8%) in 27 cases with no transition metal, which passed, and by 20 (24%) in 14 with one, which missed. Its 16 rates of abstraction are off threefold on average, which passed. Its 12 other rates are off twentyfold, and their changes between like cases by 106%, which missed. The worst are its only two of transition metals: Ti(NMe2)4 with NH3 is ten million times too slow, for no known reason, and Fe(CO)4 with H2, which changes spin, 20,000 times too fast. Its 20 activation energies are off by 7 kJ/mol (42%), which missed. In that order CCSD(T), which lacks that Ti case, is off by 6%, 16%, elevenfold, eightfold and 21%. Four more cases have no calculated rate. Nearly all the rates are of silanes and germanes, and none is of Mo, W, Ru, Rh or Ir, nor of an exchange between centres, a silylation, an addition to an oxo or a transfer of O."], "members": [{"member": "Pt(CH3)2(CO) + CH3CH2I → Pt(C2H5)(CH3)2I(CO)", "note": "Its own record has doubts.", "ωB97M-V": 35.1, "PW6B95-D3(BJ)": 32.6, "PBE0-D3(BJ)": 27.6, "r²SCAN-D4": 20.5}, {"member": "Pt(CH3)2(CO) + CH3OH → PtH(CH3O)(CH3)2(CO)", "note": "Its own record has doubts.", "ωB97M-V": 104.5, "PW6B95-D3(BJ)": 111.0, "PBE0-D3(BJ)": 102.2, "r²SCAN-D4": 77.6}, {"member": "Pt(CH3)2(CO) + H2O → PtH(CH3)2(OH)(CO)", "note": "Its own record has doubts.", "ωB97M-V": 105.5, "PW6B95-D3(BJ)": 113.0, "PBE0-D3(BJ)": 105.1, "r²SCAN-D4": 83.6}, {"member": "Pt(CH3)2(CO) + HBr → PtH(CH3)2Br(CO)", "note": "Its own record has doubts.", "ωB97M-V": -31.2, "PW6B95-D3(BJ)": -30.9, "PBE0-D3(BJ)": -41.0, "r²SCAN-D4": -49.7}, {"member": "Pt(CH3)2(CO) + HCl → PtH(CH3)2Cl(CO)", "note": "Its own record has doubts.", "ωB97M-V": -2.2, "PW6B95-D3(BJ)": 0.1, "PBE0-D3(BJ)": -9.4, "r²SCAN-D4": -21.2}, {"member": "Pt(CH3)2(CO) + N2H4 → Pt(CH3)2(NH2)2(CO)", "note": "Its own record has doubts.", "ωB97M-V": 141.2, "PW6B95-D3(BJ)": 137.5, "PBE0-D3(BJ)": 133.2, "r²SCAN-D4": 96.5}, {"member": "Pt(CH3)2(CO) + NH3 → PtH(CH3)2(NH2)(CO)", "note": "Its own record has doubts.", "ωB97M-V": 95.6, "PW6B95-D3(BJ)": 104.9, "PBE0-D3(BJ)": 92.9, "r²SCAN-D4": 77.9}, {"member": "Pt(CH3)2(CO) + Si2H6 → Pt(SiH3)2(CH3)2(CO)", "note": "Its own record has doubts.", "ωB97M-V": -50.9, "PW6B95-D3(BJ)": -51.4, "PBE0-D3(BJ)": -57.7, "r²SCAN-D4": -56.2}, {"member": "Pt(CH3)2(CO) + SiH2Cl2 → Pt(SiH2Cl)(CH3)2Cl(CO)", "note": "Its own record has doubts.", "ωB97M-V": -20.7, "PW6B95-D3(BJ)": -22.4, "PBE0-D3(BJ)": -24.9, "r²SCAN-D4": -25.9}], "agreement": {"margin": 4.0, "all methods": {"on_each_member's_sign": {"agree": 8, "disagree": 0, "too_close_to_tell": 1}, "on_each_pair's_order": {"agree": 34, "disagree": 0, "too_close_to_tell": 2}}, "PW6B95-D3(BJ) against ωB97M-V": {"on_each_member's_sign": {"agree": 8, "disagree": 0, "too_close_to_tell": 1}, "on_each_pair's_order": {"agree": 35, "disagree": 0, "too_close_to_tell": 1}, "mean_difference": 1.94, "mean_absolute_difference_as_percent_of_the_mean_size": 5.8, "mean_absolute_difference_in_changes_between_members_as_percent_of_their_mean_size": 6.6}, "PBE0-D3(BJ) against ωB97M-V": {"on_each_member's_sign": {"agree": 8, "disagree": 0, "too_close_to_tell": 1}, "on_each_pair's_order": {"agree": 35, "disagree": 0, "too_close_to_tell": 1}, "mean_difference": -5.43, "mean_absolute_difference_as_percent_of_the_mean_size": 8.3, "mean_absolute_difference_in_changes_between_members_as_percent_of_their_mean_size": 4.4}, "r²SCAN-D4 against ωB97M-V": {"on_each_member's_sign": {"agree": 8, "disagree": 0, "too_close_to_tell": 1}, "on_each_pair's_order": {"agree": 34, "disagree": 0, "too_close_to_tell": 2}, "mean_difference": -19.3, "mean_absolute_difference_as_percent_of_the_mean_size": 29.6, "mean_absolute_difference_in_changes_between_members_as_percent_of_their_mean_size": 15.6}}}]}